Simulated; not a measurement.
{"material": "amorphous Si₆₃Y₂₄La₁₃ oxynitride with 38% N", "family": "silicate, aluminate and oxynitride glasses", "design": {"Al": 0, "Mg": 0, "Sr": 0, "La": 13, "Y": 24, "Sc": 0, "Ta": 0, "Ti": 0, "nitrogen": 38}, "nominal_atomic_percent": {"Si": 24.95, "Y": 9.5, "La": 5.15, "O": 37.45, "N": 22.95}, "method": "One small cell of this glass, which a learned potential quenched from the melt. r²SCAN in the DFT code relaxed the atoms without spin, in a cell whose volume the potential had set, and HSE06 was run on the result. A gap lies between a cell's highest filled and lowest empty levels at Γ, so tail and defect states count. The formation energy is from the elements' crystals and O₂ and N₂ molecules, with no correction. The quench is many orders of magnitude faster than any real melt's, and the glass has no hydrogen or pores, so a deposited film may be denser or lighter. This composition may crystallise, unmix or lose nitrogen when it is really melted.", "check_against_measurements": "None of these values has been checked against measurements.", "atoms_in_the_cell": {"La": 4, "N": 18, "O": 31, "Si": 20, "Y": 8}, "shows_crystalline_order": false, "formation_energy_ev_per_atom": -2.511, "r2scan_gap_ev": 2.955, "hse06_gap_ev": 3.86, "relaxation": {"converged": true, "steps": 7, "energy_change_ev": -0.161, "largest_force_left_ev_per_angstrom": 0.041}, "structure_from_the_learned_potential": {"cubic_cell_side_angstrom": 10.246, "positions_angstrom": {"La": [[2.819, 7.241, 7.588], [4.544, 4.941, 3.469], [7.991, 0.045, 4.94], [0.625, 6.849, 3.488]], "N": [[3.924, 2.505, 8.95], [10.05, 1.164, 6.039], [4.866, 5.119, 8.13], [7.073, 8.34, 9.827], [10.118, 4.247, 5.962], [7.565, 5.063, 7.124], [4.143, 2.264, 3.259], [9.243, 4.85, 2.212], [1.732, 9.819, 7.574], [7.044, 3.15, 3.151], [6.55, 0.458, 2.694], [1.423, 9.373, 4.739], [8.939, 6.979, 5.445], [2.675, 1.354, 5.705], [3.885, 9.789, 3.221], [5.484, 3.968, 5.49], [4.089, 8.769, 5.828], [1.516, 1.534, 3.051]], "O": [[3.396, 4.289, 1.532], [5.824, 0.564, 8.828], [0.949, 8.996, 2.174], [9.798, 6.331, 7.925], [2.236, 3.787, 4.471], [9.491, 0.333, 3.17], [9.13, 2.983, 8.01], [1.514, 6.159, 1.276], [4.631, 8.561, 8.42], [8.554, 7.918, 2.938], [7.134, 5.731, 3.868], [5.818, 1.245, 5.004], [5.491, 6.573, 6.084], [4.083, 6.653, 0.649], [1.831, 8.06, 9.523], [4.78, 9.61, 0.579], [1.803, 6.098, 5.646], [6.614, 2.924, 8.549], [2.009, 0.267, 0.033], [9.819, 9.46, 9.462], [8.065, 4.842, 9.711], [2.466, 4.042, 7.129], [6.541, 8.214, 4.469], [2.537, 5.015, 9.394], [6.843, 8.936, 6.804], [5.729, 2.286, 0.742], [6.376, 5.228, 1.607], [7.916, 2.503, 5.653], [0.848, 3.149, 0.689], [8.286, 1.648, 1.103], [2.986, 7.383, 3.523]], "Si": [[7.816, 7.175, 4.192], [5.638, 9.256, 9.528], [0.873, 10.204, 3.28], [2.895, 5.547, 0.681], [2.693, 2.131, 4.193], [7.846, 3.93, 8.4], [3.55, 4.067, 8.364], [5.007, 0.763, 3.44], [6.484, 2.812, 4.846], [1.594, 4.502, 5.836], [9.427, 2.675, 6.402], [9.134, 5.675, 6.538], [7.611, 4.768, 2.584], [6.868, 1.892, 1.889], [5.853, 5.085, 6.705], [1.22, 9.567, 9.199], [1.31, 0.364, 6.087], [5.517, 2.103, 9.379], [3.169, 8.819, 4.373], [5.679, 8.18, 5.909]], "Y": [[8.423, 9.523, 1.313], [6.101, 6.184, 9.973], [9.857, 2.635, 2.338], [10.233, 4.991, 0.06], [2.796, 2.118, 1.035], [3.922, 0.414, 7.31], [3.034, 8.616, 1.283], [8.57, 8.24, 8.135]]}}, "structure_relaxed_by_dft": {"cubic_cell_side_angstrom": 10.246, "positions_angstrom": {"La": [[2.887, 7.245, 7.587], [4.549, 4.917, 3.436], [7.98, 0.042, 4.875], [0.612, 6.861, 3.507]], "N": [[3.915, 2.498, 8.952], [10.026, 1.14, 6.068], [4.824, 5.126, 8.117], [7.133, 8.344, 9.794], [10.08, 4.239, 5.968], [7.541, 5.062, 7.155], [4.144, 2.313, 3.275], [9.234, 4.867, 2.183], [1.741, 9.807, 7.568], [7.078, 3.154, 3.138], [6.536, 0.473, 2.675], [1.416, 9.393, 4.736], [8.9, 7.001, 5.489], [2.656, 1.373, 5.719], [3.857, 9.846, 3.228], [5.506, 3.981, 5.482], [4.095, 8.795, 5.82], [1.537, 1.516, 3.058]], "O": [[3.412, 4.262, 1.491], [5.793, 0.553, 8.851], [0.903, 9.009, 2.149], [9.756, 6.331, 7.955], [2.186, 3.771, 4.47], [9.498, 0.366, 3.162], [9.118, 2.981, 8.034], [1.524, 6.141, 1.286], [4.692, 8.508, 8.439], [8.572, 7.946, 2.982], [7.161, 5.728, 3.861], [5.82, 1.258, 4.979], [5.495, 6.584, 6.108], [4.065, 6.627, 0.597], [1.888, 8.061, 9.525], [4.841, 9.526, 0.613], [1.75, 6.087, 5.639], [6.588, 2.915, 8.521], [2.064, 0.255, 0.04], [9.869, 9.458, 9.483], [8.031, 4.779, 9.75], [2.443, 4.019, 7.111], [6.511, 8.197, 4.45], [2.494, 4.977, 9.389], [6.851, 8.962, 6.771], [5.757, 2.292, 0.732], [6.357, 5.243, 1.606], [7.911, 2.509, 5.661], [0.829, 3.136, 0.728], [8.319, 1.636, 1.105], [2.975, 7.422, 3.521]], "Si": [[7.802, 7.18, 4.205], [5.67, 9.237, 9.536], [0.869, 10.203, 3.274], [2.884, 5.523, 0.657], [2.69, 2.138, 4.2], [7.832, 3.912, 8.414], [3.516, 4.051, 8.356], [5.0, 0.798, 3.43], [6.497, 2.819, 4.837], [1.558, 4.498, 5.832], [9.407, 2.66, 6.425], [9.105, 5.683, 6.564], [7.606, 4.779, 2.566], [6.899, 1.893, 1.876], [5.844, 5.087, 6.713], [1.274, 9.558, 9.21], [1.308, 0.357, 6.09], [5.507, 2.098, 9.38], [3.163, 8.857, 4.373], [5.681, 8.187, 5.903]], "Y": [[8.549, 9.54, 1.271], [6.096, 6.179, 9.952], [9.87, 2.654, 2.418], [10.203, 4.964, 0.08], [2.782, 2.115, 1.058], [3.915, 0.446, 7.302], [3.06, 8.605, 1.292], [8.607, 8.292, 8.07]]}}, "run_times": ["a learned potential's quench at 7 K/ps in LAMMPS, 4 melts to a run, 4 runs (399 atoms): 3,018 to 4,270 s each on 4 vCPUs (AMD EPYC).", "a learned potential's quench of 6 small cells in LAMMPS (78 atoms): 240 s on 4 vCPUs (AMD EPYC).", "r²SCAN relaxation, 6 runs (78 to 81 atoms): 42 to 79 s each on 16 vCPUs (Intel Xeon).", "r²SCAN single point, 6 runs (78 to 81 atoms): 8 to 19 s each on 16 vCPUs (Intel Xeon).", "HSE06 single point, 6 runs (78 to 81 atoms): 20 to 37 s each on 16 vCPUs (Intel Xeon)."]}